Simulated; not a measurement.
{"material": "C2/m Ni₃Sn₄(100) on F-43m GaP(110)", "family": "metals on semiconductors and insulators", "design": {"substrate": "GaP", "film": "Ni3Sn4", "fit": 1}, "method": "One abrupt interface between two stoichiometric slabs in vacuum, at 0 K, with the film strained to the substrate. Indices are on the axes of each space group's standard setting. Each crystal was relaxed beforehand in r²SCAN+rVV10 in VASP. The learned potential PET-MAD ranked its faces and endings, and with D3 chose the arrangement, and but for magnetic metals and some other magnets set the film's thinning and inner displacements and each slab's far face, which DFT holds as they are. r²SCAN+rVV10 in our DFT code (PAW, 480 eV, dipole correction) relaxed up to 6 Å on each side of the interface, and the same atoms of each slab alone, for up to three pairs of endings. The values are those of the pair with the highest work of separation less the cost of its two cuts, which is the potential's less what the bare slabs gain in DFT. Band edges are those of the unstrained bulk crystals in HSE06, plus any spin–orbit shift from r²SCAN in VASP, lined up by the atoms' potentials in each slab's middle, and followed to the interface along any field there.", "check_against_measurements": {"summary": "The barriers were compared with published measurements on 249 pairs, whatever face was measured and with a pair's two barriers related by its measured gap, and were 0.45 eV off for electrons and 0.53 for holes (root mean square), with the largest misses on wide gaps. Their differences between two substrates under one metal beat predicting none, though for electrons only narrowly without the gaps of over 5 eV, but those between two metals on one substrate didn't: they were 0.44 eV off against 0.38, though 70% of those measured at 0.2 eV or more had the right sign. The works were compared with those of 62 pairs, mostly from liquid drops on ceramics or glass and then raised by 28% (the median by which the solid metals' calculated surface energies exceed their liquids' measured surface tensions), and were 0.76 J/m² too high on average, most of all on nitrides, SiC and diamond, and their differences were worse than predicting none (1.04 against 0.54 J/m²). The dipole is unchecked. Where two metals' barriers were calculated to differ by 0.65 eV or more, the measured difference was typically a third of that, so a ranking of metals is the calculation's, and may not hold in real contacts. The 25 electron barriers that were calculated at 0.6 eV or less, with 1.5 eV or more for holes, were 0.5 eV too low on average. About a fifth of the library was added after this comparison: most of its magnets, ordered alloys and semimetals, every crystal of over 24 atoms, and those with Pr, Nd or a noble gas. Eleven electron barriers with those metals, seven of them Cr's, were then 0.77 eV off, or 0.43 without Cr on BN, which was 2.2 eV too low. Three more were stopped unfinished.", "properties": {"electron barrier": {"bar": "missed, with an error in a change of substrate of 0.63 eV, against a bar of 0.40 and 1.31 for predicting no change", "least_change_taken_as_resolved": "0.65 eV"}, "hole barrier": {"bar": "missed, with an error in a change of substrate of 0.80 eV, against a bar of 0.40 and 1.71 for predicting no change", "least_change_taken_as_resolved": "0.8 eV"}}, "failed": {"a barrier's change between two metals on one substrate": "an error of 0.44 eV, against a bar of 0.40 and 0.38 for predicting no change", "work of separation": "an error in a change of 1.04 J/m², against a bar of 0.45 and 0.54 for predicting no change"}}, "known_limit": "Against measurements of liquid metals on crystals with a gap, this method's works of separation did worse than predicting no change. They are those of ideal, clean faces, and can be many times the measured ones, above all on diamond, SiC and nitrides. Our DFT code often warns that a k-mesh, which is shifted off Γ, lacks the crystal's symmetry. For 107 bulk crystals with that warning, the HSE06 gaps were within 0.1 eV of VASP's. Its effect on the slabs is untested.", "warnings": ["Nothing tests how far the two crystals would react in time, or whether this interface could be grown. Other faces, endings or oxygen contents can give very different values."], "substrate": {"formula": "GaP", "space_group": "F-43m", "lattice_lengths_A": [5.434, 5.434, 5.434], "face": "(110)", "cells_in_the_ending": 1, "outer_planes_before_relaxing": "GaP, GaP at 1.9 Å", "on_the_relaxed_bare_face": "each element's outermost atom lies at a depth of 0.0 Å for P and 0.6 Å for Ga", "hse06_gap_eV": 2.21, "r2scan_rvv10_gap_without_spin_orbit_coupling_eV": 1.79, "spin_orbit_coupling_included": true, "bare_ionisation_energy_eV": 5.75, "bare_electron_affinity_eV": 3.53}, "film": {"formula": "Ni3Sn4", "space_group": "C2/m", "lattice_lengths_A": [12.135, 4.041, 5.201], "face": "(100)", "cells_in_the_ending": 1, "outer_planes_before_relaxing": "Ni, Sn at 0.8 Å, Sn at 2.0 Å, Ni at 2.5 Å", "on_the_relaxed_bare_face": "each element's outermost atom lies at a depth of 0.0 Å for Ni and 0.6 Å for Sn", "note": "The lattice lengths are the unstrained crystal's, and the bare levels the strained film's.", "bare_work_function_eV": 4.26}, "fit": "1 cell of Ni₃Sn₄(100) on 1 of GaP(110), with [010] along [1-10], in 20.9 Å² and 34 atoms; the film is strained by +4.5% and −4.9% in the plane and +0.5% along its normal", "values": {"electron_barrier_eV": 1.49, "hole_barrier_eV": 0.72, "work_of_separation_J_per_m2": 2.08, "shortest_distance_across_A": 2.2, "interface_dipole_eV": -0.77}, "standard_errors": {}, "definitions": {"electron_barrier_eV": "The substrate's conduction edge less the Fermi level.", "hole_barrier_eV": "The Fermi level less the substrate's valence edge.", "work_of_separation_J_per_m2": "The energy to part the interface into two relaxed slabs, with the film still strained.", "shortest_distance_across_A": "The shortest distance between an atom of the substrate and one of the film.", "interface_dipole_eV": "How far joining raises the film's levels against the substrate's, from where a common vacuum level puts them."}, "search": ["the learned potential PET-MAD, with D3's dispersion, relaxed 48 placings of 3 pairs of endings, and has a work of separation of 2.13 J/m² for this one", "GaP ends, before relaxing and in one cell of its face, in GaP, GaP at 1.9 Å", "Ni₃Sn₄ ends, before relaxing and in one cell of its face, in Ni, Sn at 0.8 Å, Sn at 2.0 Å, Ni at 2.5 Å"], "other_endings": ["in the same DFT with Ni₃Sn₄ ending in Sn, Ni at 0.8 Å, Sn at 1.7 Å, Sn at 2.9 Å, which ranks 0.26 J/m² behind: electron barrier 1.39 eV, hole barrier 0.82 eV, dipole −0.50 eV and work of separation 1.70 J/m², with a bare work function of 4.42 eV for Ni₃Sn₄ and Ni–P nearest across (its joined cell's furthest atom, of P, moved 0.21 Å)", "in the same DFT with Ni₃Sn₄ ending in Sn, Ni at 0.5 Å, Ni at 1.3 Å, Sn at 1.8 Å, which ranks 0.33 J/m² behind: electron barrier 1.06 eV, hole barrier 1.15 eV, dipole −0.15 eV and work of separation 1.64 J/m², with a bare work function of 4.45 eV for Ni₃Sn₄ and Ni–P nearest across (its joined cell's furthest atom, of Ga, moved 0.29 Å)"], "bonding": "shortest distance across 2.20 Å (Ni–P, the film's atom first); contacts within 1.17 times their covalent radii and 0.7 Å of both atoms' shortest: Ni–P 9.6 per nm² at 2.20–2.34 Å, Ni–Ga 4.8 per nm² at 2.38 Å, Sn–P 4.8 per nm² at 2.71 Å, Sn–Ga 9.6 per nm² at 2.82–3.05 Å", "structure": {"cell_A": [[3.843, 0.0, 0.0], [0.0, 5.434, 0.0], [0.0, 0.0, 43.2]], "symbols": "Ga P Ga P Ga P Ga P Ga P Ga P Ga P Ga P Ga P Ga P Sn Sn Ni Ni Sn Sn Ni Sn Sn Ni Ni Sn Sn Ni", "substrate_atoms": 20, "positions_from_the_learned_potential_A": [[1.92, 2.34, 7.5], [3.84, 1.2, 6.9], [3.84, 0.0, 8.95], [1.92, 4.08, 9.04], [1.92, 2.7, 10.97], [3.84, 1.34, 10.93], [0.0, 0.0, 12.86], [1.92, 4.08, 12.86], [1.92, 2.72, 14.79], [0.0, 1.36, 14.79], [0.0, 0.0, 16.71], [1.92, 4.08, 16.71], [1.92, 2.72, 18.63], [0.0, 1.36, 18.63], [3.84, 0.0, 20.56], [1.92, 4.09, 20.52], [1.96, 2.74, 22.43], [0.02, 1.38, 22.46], [3.43, 0.43, 24.56], [1.94, 4.03, 24.37], [2.12, 2.99, 36.3], [0.19, 5.33, 35.42], [0.19, 2.53, 34.52], [2.12, 4.16, 33.89], [2.12, 1.31, 33.38], [0.19, 3.8, 32.2], [2.12, 5.27, 31.33], [0.19, 1.33, 30.5], [2.11, 3.72, 29.36], [2.12, 0.97, 28.76], [0.19, 2.6, 28.04], [0.19, 5.22, 27.5], [2.09, 2.13, 26.29], [0.11, 3.72, 25.5]], "relaxed_positions_A": [[1.92, 2.34, 7.5], [3.84, 1.2, 6.9], [3.84, 0.0, 8.95], [1.92, 4.08, 9.04], [1.92, 2.7, 10.97], [3.84, 1.34, 10.93], [0.0, 0.0, 12.86], [1.92, 4.08, 12.86], [1.92, 2.72, 14.79], [0.0, 1.36, 14.79], [0.0, 0.0, 16.71], [1.92, 4.08, 16.71], [1.92, 2.72, 18.63], [0.0, 1.36, 18.63], [3.84, -0.01, 20.56], [1.92, 4.08, 20.53], [1.95, 2.73, 22.44], [0.02, 1.37, 22.47], [3.46, 0.42, 24.58], [1.93, 4.03, 24.38], [2.11, 3.07, 36.36], [0.19, 5.41, 35.48], [0.19, 2.61, 34.59], [2.11, 4.24, 33.96], [2.11, 1.39, 33.45], [0.19, 3.88, 32.27], [2.11, 5.35, 31.4], [0.19, 1.39, 30.52], [2.11, 3.78, 29.41], [2.12, 1.01, 28.79], [0.19, 2.64, 28.1], [0.2, 5.26, 27.52], [2.09, 2.16, 26.33], [0.1, 3.73, 25.55]], "largest_force_eV_per_A": 0.012}, "run_times": ["structure search with the learned potential PET-MAD and D3 (34 atoms): 103 s on 16 vCPUs (AMD EPYC).", "r²SCAN+rVV10 potentials and edges of a bulk crystal in our DFT code (2 atoms): 3 s on 16 vCPUs (AMD EPYC).", "HSE06 band edges of a bulk crystal in our DFT code (2 atoms): 8 s on 16 vCPUs (Intel Xeon).", "r²SCAN+rVV10 relaxation of a slab in our DFT code, 7 runs (14 to 34 atoms): 21 to 73 s each on 16 vCPUs (AMD EPYC, Intel Xeon).", "r²SCAN+rVV10 single point of a slab in our DFT code, 7 runs (14 to 34 atoms): 15 to 71 s each on 16 vCPUs (AMD EPYC, Intel Xeon)."]}